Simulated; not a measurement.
{"series": "Adsorption of the hydrides of Si, P, S and Cl on α-cristobalite SiO₂(101) with 4.9 OCH₃ per nm²", "what_changes": "the element", "about": "These values are gathered from the members' own records, and the series may have further members that aren't given here. A pair of members is compared in the methods that have both. The methods disagree on it if two put it in opposite orders, each by more than any stated margin, and it's otherwise too close to tell if one is within that margin. Signs are counted likewise. A percentage is null where the mean size is within the margin. Agreement between methods doesn't show that they're right.", "quantities": [{"quantity": "adsorption energy, in eV", "methods_and_checks": ["Plane-wave PAW DFT, with one adsorbate in a periodic slab's cell. A learned potential proposed the poses, r²SCAN+rVV10 relaxed the best, and the other functionals took its lowest structure, which they relaxed again on metals and left as it was elsewhere, so another form may be lower in them. Each value is for the lowest structure found in which the adsorbate stays whole, counted from the clean slab and the free adsorbate, and is negative for binding. A member that reacted in every start, or in effect in its lowest structure, is missing. Reactions weren't searched for and no barrier was calculated, so a member with no remark on a lower product may be only metastable too. Members can also differ in their cell, as each one's coverage shows, and unlike surfaces in their slab's thickness and in how fully they're ended."], "members": [{"member": "SiH4", "note": "0.6 per nm²; no bond to the surface; its class is unchecked against measurements", "r²SCAN+rVV10": -0.25, "rev-vdW-DF2": -0.2, "RPBE-D3": -0.19, "HSE06-D3": -0.28, "ωB97M-V": -0.3}, {"member": "PH3", "note": "0.6 per nm²; no bond to the surface; its class is unchecked against measurements", "r²SCAN+rVV10": -0.2, "rev-vdW-DF2": -0.15, "RPBE-D3": -0.16, "HSE06-D3": -0.22, "ωB97M-V": -0.22}, {"member": "H2S", "note": "0.6 per nm²; no bond to the surface; its class is unchecked against measurements; its own record has a doubt", "r²SCAN+rVV10": -0.31, "rev-vdW-DF2": -0.25, "RPBE-D3": -0.28, "HSE06-D3": -0.32, "ωB97M-V": -0.31}, {"member": "HCl", "note": "0.6 per nm²; hydrogen-bonded; its class is unchecked against measurements", "r²SCAN+rVV10": -0.38, "rev-vdW-DF2": -0.34, "RPBE-D3": -0.34, "HSE06-D3": -0.36, "ωB97M-V": -0.32}], "agreement": {"margin": 0.05, "all methods": {"on_each_member's_sign": {"agree": 4, "disagree": 0}, "on_each_pair's_order": {"agree": 2, "disagree": 0, "too_close_to_tell": 4}}, "rev-vdW-DF2 against r²SCAN+rVV10": {"on_each_member's_sign": {"agree": 4, "disagree": 0}, "on_each_pair's_order": {"agree": 4, "disagree": 0, "too_close_to_tell": 2}, "mean_difference": 0.05, "mean_absolute_difference_as_percent_of_the_mean_size": 17.5, "mean_absolute_difference_in_changes_between_members_as_percent_of_their_mean_size": 10.0}, "RPBE-D3 against r²SCAN+rVV10": {"on_each_member's_sign": {"agree": 4, "disagree": 0}, "on_each_pair's_order": {"agree": 5, "disagree": 0, "too_close_to_tell": 1}, "mean_difference": 0.0425, "mean_absolute_difference_as_percent_of_the_mean_size": 14.9, "mean_absolute_difference_in_changes_between_members_as_percent_of_their_mean_size": 15.0}, "HSE06-D3 against r²SCAN+rVV10": {"on_each_member's_sign": {"agree": 4, "disagree": 0}, "on_each_pair's_order": {"agree": 3, "disagree": 0, "too_close_to_tell": 3}, "mean_difference": -0.01, "mean_absolute_difference_as_percent_of_the_mean_size": 7.0, "mean_absolute_difference_in_changes_between_members_as_percent_of_their_mean_size": 26.7}, "ωB97M-V against r²SCAN+rVV10": {"on_each_member's_sign": {"agree": 4, "disagree": 0}, "on_each_pair's_order": {"agree": 2, "disagree": 0, "too_close_to_tell": 4}, "mean_difference": -0.0025, "mean_absolute_difference_as_percent_of_the_mean_size": 11.4, "mean_absolute_difference_in_changes_between_members_as_percent_of_their_mean_size": 58.3}}}]}